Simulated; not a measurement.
{"formula": "NbV3Ru4", "space_group": "P4/mmm", "property": "Bader charges", "method": {"name": "r²SCAN, with Bader's analysis of the density", "program": "our DFT code", "known_error": "In our tests on over 100 crystals, our DFT code's and VASP's mean charges of an element differed by 0.01 e in the median, and by about 0.3 e at most, in perchlorates, where our DFT code's match a calculation with all the electrons."}, "notes": ["A Bader charge is not an oxidation state: in a salt it's usually smaller, and in an alloy it also counts how the atoms share the space.", "Our own script averages the atoms' charges, and gives any maximum of the density on a bond between two like atoms of a non-metal or metalloid to those atoms.", "Electrons between the atoms, as in an electride, count as an atom's unless the density has a maximum there.", "The remaining notes are on the crystal's structure and ground state.", "r²SCAN can give a metal moments that are too large, or that the real one lacks, and can choose the wrong order."], "caution": "The crystal's structure or ground state is in some doubt; see the notes after the results.", "values": {"mean_charges_e": {"Nb": 0.95, "V": 1.14, "Ru": -1.09}, "mean_basin_volumes_Å3": {"Nb": 14.8, "V": 9.0, "Ru": 17.6}}, "structure": {"cell": {"a": 2.946, "c": 12.925}, "sites": [["Nb", "1a", 0, 0, 0], ["V", "1b", 0, 0, 0.5], ["V", "2g", 0, 0, 0.2595], ["Ru", "2h", 0.5, 0.5, 0.1554], ["Ru", "2h", 0.5, 0.5, 0.3829]], "relaxed_in": "r²SCAN", "starting_structure": "a guess, made by putting other elements into another crystal's structure, and relaxing or resizing it with learned potentials"}, "ground_state": {"method": "r²SCAN", "program": "our DFT code", "energy_above_hull_meV_per_atom": 21, "magnetic_order": "antiferromagnetic", "kind_of_order_is_decided_in_this_method": false}, "notes_on_the_results": {"notes": ["The remaining notes are on the crystal's structure and ground state.", "The magnetic order is undecided, since the lowest states are too close to rank with confidence."]}, "run_times": {"this_property": ["Our DFT code, r²SCAN single point with Bader charges (16 atoms, 392 k-points, spin-polarised): 47 s on 16 vCPUs (AMD EPYC)."]}}